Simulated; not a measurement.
{"material": "I4/mmm MoSi₂(101) on Fd-3m La₂Zr₂O₇(110)", "family": "metals on semiconductors and insulators", "design": {"substrate": "La2Zr2O7", "film": "MoSi2", "fit": 1}, "method": "One abrupt interface between two stoichiometric slabs in vacuum, at 0 K, with the film strained to the substrate. Indices are on the axes of each space group's standard setting. Each crystal was relaxed beforehand in r²SCAN+rVV10 in VASP. The learned potential PET-MAD ranked its faces and endings, and with D3 chose the arrangement, and but for magnetic metals and some other magnets set the film's thinning and inner displacements and each slab's far face, which DFT holds as they are. r²SCAN+rVV10 in our DFT code (PAW, 480 eV, dipole correction) relaxed up to 6 Å on each side of the interface, and the same atoms of each slab alone, for up to three pairs of endings. The values are those of the pair with the highest work of separation less the cost of its two cuts, which is the potential's less what the bare slabs gain in DFT. Band edges are those of the unstrained bulk crystals in HSE06, plus any spin–orbit shift from r²SCAN in VASP, lined up by the atoms' potentials in each slab's middle, and followed to the interface along any field there.", "check_against_measurements": {"summary": "The barriers were compared with published measurements on 249 pairs, whatever face was measured and with a pair's two barriers related by its measured gap, and were 0.45 eV off for electrons and 0.53 for holes (root mean square), with the largest misses on wide gaps. Their differences between two substrates under one metal beat predicting none, though for electrons only narrowly without the gaps of over 5 eV, but those between two metals on one substrate didn't: they were 0.44 eV off against 0.38, though 70% of those measured at 0.2 eV or more had the right sign. The works were compared with those of 62 pairs, mostly from liquid drops on ceramics or glass and then raised by 28% (the median by which the solid metals' calculated surface energies exceed their liquids' measured surface tensions), and were 0.76 J/m² too high on average, most of all on nitrides, SiC and diamond, and their differences were worse than predicting none (1.04 against 0.54 J/m²). The dipole is unchecked. Where two metals' barriers were calculated to differ by 0.65 eV or more, the measured difference was typically a third of that, so a ranking of metals is the calculation's, and may not hold in real contacts. The 25 electron barriers that were calculated at 0.6 eV or less, with 1.5 eV or more for holes, were 0.5 eV too low on average. About a fifth of the library was added after this comparison: most of its magnets, ordered alloys and semimetals, every crystal of over 24 atoms, and those with Pr, Nd or a noble gas. Eleven electron barriers with those metals, seven of them Cr's, were then 0.77 eV off, or 0.43 without Cr on BN, which was 2.2 eV too low. Three more were stopped unfinished.", "properties": {"electron barrier": {"bar": "missed, with an error in a change of substrate of 0.63 eV, against a bar of 0.40 and 1.31 for predicting no change", "least_change_taken_as_resolved": "0.65 eV"}, "hole barrier": {"bar": "missed, with an error in a change of substrate of 0.80 eV, against a bar of 0.40 and 1.71 for predicting no change", "least_change_taken_as_resolved": "0.8 eV"}}, "failed": {"a barrier's change between two metals on one substrate": "an error of 0.44 eV, against a bar of 0.40 and 0.38 for predicting no change", "work of separation": "an error in a change of 1.04 J/m², against a bar of 0.45 and 0.54 for predicting no change"}}, "known_limit": "Against measurements of liquid metals on crystals with a gap, this method's works of separation did worse than predicting no change. They are those of ideal, clean faces, and can be many times the measured ones, above all on diamond, SiC and nitrides. Our DFT code often warns that a k-mesh, which is shifted off Γ, lacks the crystal's symmetry. For 107 bulk crystals with that warning, the HSE06 gaps were within 0.1 eV of VASP's. Its effect on the slabs is untested.", "warnings": ["Nothing tests how far the two crystals would react in time, or whether this interface could be grown. Other faces, endings or oxygen contents can give very different values."], "caution": "Some of these results are doubtful; see the notes after them.", "substrate": {"formula": "La2Zr2O7", "space_group": "Fd-3m", "lattice_lengths_A": [10.784, 10.784, 10.784], "face": "(110)", "cells_in_the_ending": 1, "outer_planes_before_relaxing": "O₂, LaZr at 0.3 Å, O₂ at 0.7 Å, La₂Zr₂O₆ at 2.2 Å (the cut goes through a plane of O₄, and leaves it partly filled, with O₂)", "on_the_relaxed_bare_face": "each element's outermost atom lies at a depth of 0.0 Å for O, 0.2 Å for La and 0.3 Å for Zr", "hse06_gap_eV": 5.55, "r2scan_rvv10_gap_without_spin_orbit_coupling_eV": 4.49, "spin_orbit_coupling_included": true, "bare_ionisation_energy_eV": 6.64, "bare_electron_affinity_eV": 1.1}, "film": {"formula": "MoSi2", "space_group": "I4/mmm", "lattice_lengths_A": [3.198, 3.198, 7.817], "face": "(101)", "cells_in_the_ending": 1, "outer_planes_before_relaxing": "Si, Mo at 1.0 Å, Si at 2.0 Å, Si at 3.0 Å", "on_the_relaxed_bare_face": "each element's outermost atom lies at a depth of 0.0 Å for Si and 0.9 Å for Mo", "note": "The lattice lengths are the unstrained crystal's, and the bare levels the strained film's.", "bare_work_function_eV": 5.12}, "fit": "12 cells of MoSi₂(101) on 2 of La₂Zr₂O₇(110), with [010] along [1-1-2], in 164.5 Å² and 364 atoms; the film is strained by +4.1% and −2.5% in the plane and −0.4% along its normal", "values": {"electron_barrier_eV": 1.88, "hole_barrier_eV": 3.67, "work_of_separation_J_per_m2": 0.88, "shortest_distance_across_A": 1.69, "interface_dipole_eV": 2.15}, "standard_errors": {}, "definitions": {"electron_barrier_eV": "The substrate's conduction edge less the Fermi level.", "hole_barrier_eV": "The Fermi level less the substrate's valence edge.", "work_of_separation_J_per_m2": "The energy to part the interface into two relaxed slabs, with the film still strained.", "shortest_distance_across_A": "The shortest distance between an atom of the substrate and one of the film.", "interface_dipole_eV": "How far joining raises the film's levels against the substrate's, from where a common vacuum level puts them."}, "search": ["the learned potential PET-MAD, with D3's dispersion, relaxed 32 placings, and has a work of separation of 0.87 J/m² for this one", "La₂Zr₂O₇ ends, before relaxing and in one cell of its face, in O₂, LaZr at 0.3 Å, O₂ at 0.7 Å, La₂Zr₂O₆ at 2.2 Å (the cut goes through a plane of O₄, and leaves it partly filled, with O₂)", "MoSi₂ ends, before relaxing and in one cell of its face, in Si, Mo at 1.0 Å, Si at 2.0 Å, Si at 3.0 Å"], "other_endings": [], "bonding": "shortest distance across 1.69 Å (Si–O, the film's atom first); contacts within 1.17 times their covalent radii and 0.7 Å of both atoms' shortest: Si–O 1.8 per nm² at 1.69–1.72 Å, Mo–O 0.6 per nm² at 2.52 Å, Si–Zr 1.2 per nm² at 2.82–3.28 Å, Si–La 1.2 per nm² at 2.88–3.38 Å, Mo–Zr 0.6 per nm² at 3.07 Å, Mo–La 0.6 per nm² at 3.19 Å", "structure": {"cell_A": [[7.625, 10.784, 0.0], [-7.625, 10.784, 0.0], [0.0, 0.0, 44.8]], "symbols": "O O La Zr O O La La Zr Zr O O O O O O O O O O La La Zr Zr O O O O La La Zr Zr O O O O O O O O O O La La Zr Zr O O O O La La Zr Zr O O O O O O O O O O La La Zr Zr O O O O La La Zr Zr O O O O O O O O O O La La Zr Zr O O O O La La Zr Zr O O O O O O O O La Zr O O O O La Zr O O La La Zr Zr O O O O O O O O O O La La Zr Zr O O O O La La Zr Zr O O O O O O O O O O La La Zr Zr O O O O La La Zr Zr O O O O O O O O O O La La Zr Zr O O O O La La Zr Zr O O O O O O O O O O La La Zr Zr O O O O La La Zr Zr O O O O O O O O La Zr O O Si Mo Si Si Mo Si Si Mo Si Si Mo Si Si Mo Si Si Mo Si Si Mo Si Si Mo Si Si Mo Si Si Mo Si Si Mo Si Si Mo Si Si Mo Si Si Mo Si Si Mo Si Si Mo Si Si Mo Si Si Mo Si Si Mo Si Si Mo Si Si Mo Si Si Mo Si Si Mo Si Si Mo Si Si Mo Si Si Mo Si Si Mo Si Si Mo Si Si Mo Si Si Mo Si Si Mo Si Si Mo Si Si Mo Si Si Mo Si Si Mo Si Si Mo Si Si Mo Si Si Mo Si Si Mo Si Si Mo Si Si Mo Si Si Mo Si Si Mo Si Si Mo Si Si Mo Si Si Mo Si Si Mo Si Si Mo Si", "substrate_atoms": 220, "positions_from_the_learned_potential_A": [[-1.7, 18.92, 6.6], [1.7, 8.14, 6.59], [3.81, 9.62, 6.82], [-0.0, 9.26, 6.92], [-6.13, 10.79, 7.15], [-1.49, 10.79, 7.15], [1.93, 6.74, 8.6], [-1.93, 17.53, 8.59], [-5.82, 11.99, 8.76], [-1.81, 11.98, 8.76], [3.81, 8.34, 8.63], [0.0, 5.55, 8.75], [0.0, 2.13, 8.69], [-3.81, 11.46, 8.47], [0.0, 8.57, 8.75], [-3.81, 16.01, 8.68], [-6.03, 10.75, 10.28], [-5.37, 13.49, 10.14], [-2.26, 13.5, 10.13], [-1.6, 10.75, 10.29], [-0.0, 4.05, 10.44], [3.81, 9.31, 10.67], [-0.0, 9.36, 10.67], [-3.81, 14.9, 10.45], [-1.6, 18.89, 10.92], [-2.24, 16.17, 10.95], [2.24, 5.39, 10.95], [1.6, 8.11, 10.93], [-1.91, 12.13, 12.48], [-5.72, 12.13, 12.48], [-1.91, 17.52, 12.48], [1.91, 6.74, 12.48], [0.0, 2.7, 12.48], [-3.81, 10.78, 12.48], [3.81, 7.63, 12.48], [0.0, 5.85, 12.48], [-3.81, 13.94, 12.48], [0.0, 10.32, 12.48], [-2.23, 16.18, 14.06], [-1.58, 18.87, 14.06], [1.58, 8.09, 14.06], [2.23, 5.39, 14.06], [3.81, 9.44, 14.39], [0.0, 4.04, 14.39], [-3.81, 14.83, 14.39], [0.0, 9.44, 14.39], [-5.39, 13.48, 14.72], [-6.05, 10.78, 14.72], [-1.58, 10.78, 14.72], [-2.23, 13.48, 14.72], [1.91, 6.74, 16.3], [-1.91, 17.52, 16.3], [-5.72, 12.13, 16.3], [-1.91, 12.13, 16.3], [3.81, 8.09, 16.3], [0.0, 5.39, 16.3], [0.0, 2.23, 16.3], [-3.81, 11.25, 16.3], [0.0, 8.55, 16.3], [-3.81, 15.71, 16.3], [-6.05, 10.78, 17.88], [-5.39, 13.48, 17.88], [-2.23, 13.48, 17.88], [-1.58, 10.78, 17.88], [0.0, 4.04, 18.2], [3.81, 9.44, 18.2], [-0.0, 9.44, 18.2], [-3.81, 14.83, 18.2], [-1.58, 18.87, 18.53], [-2.23, 16.18, 18.53], [2.23, 5.39, 18.53], [1.58, 8.09, 18.53], [-1.91, 12.13, 20.11], [-5.72, 12.13, 20.11], [-1.91, 17.52, 20.11], [1.91, 6.74, 20.11], [0.0, 2.7, 20.11], [-3.81, 10.78, 20.11], [3.81, 7.63, 20.11], [0.0, 5.85, 20.11], [-3.81, 13.94, 20.11], [0.0, 10.32, 20.11], [-2.26, 16.2, 21.65], [-1.56, 18.95, 21.59], [1.58, 8.15, 21.63], [2.26, 5.44, 21.69], [3.83, 9.22, 21.91], [0.0, 4.14, 22.07], [-3.8, 14.93, 22.1], [0.01, 9.38, 21.99], [-5.45, 13.57, 22.32], [-5.99, 10.8, 22.33], [-1.63, 10.81, 22.31], [-2.2, 13.54, 22.35], [1.97, 6.58, 24.22], [-1.98, 17.4, 24.38], [-5.81, 12.18, 23.75], [-1.8, 12.12, 23.8], [3.84, 8.17, 23.97], [-0.01, 5.48, 23.91], [-0.02, 2.22, 23.95], [-3.81, 11.94, 24.24], [-0.07, 8.47, 23.91], [-3.77, 15.88, 23.95], [-6.07, 10.75, 25.21], [-1.58, 10.59, 25.16], [3.59, 9.77, 25.7], [0.08, 20.31, 25.76], [5.77, 8.26, 26.41], [1.65, 8.09, 26.08], [-1.7, 8.13, 6.6], [1.7, 18.92, 6.59], [-3.82, 9.62, 6.82], [-0.0, 20.04, 6.92], [1.49, 10.79, 7.15], [6.13, 10.79, 7.15], [1.93, 17.53, 8.6], [-1.93, 6.74, 8.59], [1.81, 11.99, 8.76], [5.82, 11.98, 8.76], [-3.82, 8.34, 8.63], [0.0, 16.33, 8.75], [0.0, 12.92, 8.69], [3.81, 11.46, 8.47], [0.0, 19.35, 8.75], [3.81, 16.01, 8.68], [1.6, 10.75, 10.28], [2.25, 13.49, 10.14], [5.37, 13.5, 10.13], [6.03, 10.75, 10.29], [-0.0, 14.84, 10.44], [-3.81, 9.31, 10.67], [-0.0, 20.14, 10.67], [3.81, 14.9, 10.45], [-1.6, 8.11, 10.92], [-2.24, 5.39, 10.95], [2.24, 16.17, 10.95], [1.6, 18.89, 10.93], [5.72, 12.13, 12.48], [1.91, 12.13, 12.48], [-1.91, 6.74, 12.48], [1.91, 17.52, 12.48], [0.0, 13.48, 12.48], [3.81, 10.78, 12.48], [-3.81, 7.63, 12.48], [-0.0, 16.64, 12.48], [3.81, 13.94, 12.48], [-0.0, 21.11, 12.48], [-2.23, 5.39, 14.06], [-1.58, 8.09, 14.06], [1.58, 18.87, 14.06], [2.23, 16.18, 14.06], [-3.81, 9.44, 14.39], [-0.0, 14.83, 14.39], [3.81, 14.83, 14.39], [0.0, 20.22, 14.39], [2.23, 13.48, 14.72], [1.58, 10.78, 14.72], [6.05, 10.78, 14.72], [5.39, 13.48, 14.72], [1.91, 17.52, 16.3], [-1.91, 6.74, 16.3], [1.91, 12.13, 16.3], [5.72, 12.13, 16.3], [-3.81, 8.09, 16.3], [-0.0, 16.18, 16.3], [0.0, 13.02, 16.3], [3.81, 11.25, 16.3], [-0.0, 19.33, 16.3], [3.81, 15.71, 16.3], [1.58, 10.78, 17.88], [2.23, 13.48, 17.88], [5.39, 13.48, 17.88], [6.05, 10.78, 17.88], [-0.0, 14.83, 18.2], [-3.81, 9.44, 18.2], [-0.0, 20.22, 18.2], [3.81, 14.83, 18.2], [-1.58, 8.09, 18.53], [-2.23, 5.39, 18.53], [2.23, 16.18, 18.53], [1.58, 18.87, 18.53], [5.72, 12.13, 20.11], [1.91, 12.13, 20.11], [-1.91, 6.74, 20.11], [1.91, 17.52, 20.11], [0.0, 13.48, 20.11], [3.81, 10.78, 20.11], [-3.81, 7.63, 20.11], [-0.0, 16.64, 20.11], [3.81, 13.94, 20.11], [-0.0, 21.11, 20.11], [-2.25, 5.45, 21.72], [-1.56, 8.17, 21.57], [1.59, 18.9, 21.71], [2.25, 16.22, 21.66], [-3.75, 9.25, 21.87], [-0.06, 14.92, 22.07], [3.81, 14.89, 22.09], [-0.01, 20.16, 22.02], [2.19, 13.55, 22.33], [1.63, 10.81, 22.31], [5.99, 10.78, 22.34], [5.4, 13.53, 22.38], [1.91, 17.47, 23.91], [-2.01, 6.48, 24.16], [1.82, 12.15, 23.76], [5.8, 12.08, 23.81], [-3.69, 8.16, 23.9], [-0.06, 16.32, 23.87], [-0.0, 13.03, 23.97], [3.79, 11.83, 24.27], [-0.06, 19.28, 23.98], [3.75, 15.87, 23.92], [1.44, 10.68, 25.14], [6.14, 10.69, 25.26], [-3.86, 9.84, 25.52], [-0.0, 9.37, 25.69], [-1.6, 7.98, 26.46], [-5.71, 8.14, 25.97], [-2.53, 14.38, 38.21], [-0.49, 13.09, 37.36], [-2.9, 12.69, 36.45], [-0.91, 11.4, 35.49], [-1.43, 13.71, 34.47], [-3.87, 13.32, 33.5], [-1.89, 12.03, 32.54], [-2.43, 14.35, 31.58], [-0.4, 13.08, 30.58], [-2.83, 12.73, 29.68], [1.06, 14.07, 28.68], [-1.34, 13.68, 27.78], [0.01, 10.78, 38.21], [2.05, 9.5, 37.36], [-0.35, 9.09, 36.45], [1.63, 7.81, 35.49], [1.11, 10.11, 34.47], [-1.33, 9.73, 33.5], [0.64, 8.43, 32.52], [0.12, 10.74, 31.57], [2.13, 9.44, 30.53], [-0.38, 9.04, 29.55], [3.65, 10.51, 28.74], [1.28, 10.27, 28.03], [-4.44, 11.68, 38.21], [-2.4, 10.4, 37.36], [-4.8, 9.99, 36.45], [-2.81, 8.7, 35.49], [-3.34, 11.01, 34.47], [-5.78, 10.63, 33.5], [-3.8, 9.33, 32.53], [-4.33, 11.65, 31.58], [-2.32, 10.35, 30.56], [-4.8, 9.93, 29.58], [-0.81, 11.41, 28.73], [-3.19, 11.09, 28.01], [2.55, 7.19, 38.21], [-3.03, 16.69, 37.36], [2.19, 5.5, 36.45], [-3.45, 14.99, 35.49], [3.65, 6.52, 34.47], [1.21, 6.13, 33.5], [3.19, 4.85, 32.53], [2.65, 7.16, 31.52], [-2.96, 16.65, 30.51], [2.19, 5.49, 29.53], [-1.5, 17.64, 28.62], [3.72, 6.36, 27.7], [-1.9, 8.09, 38.21], [0.15, 6.8, 37.36], [-2.26, 6.4, 36.45], [-0.27, 5.11, 35.49], [-0.8, 7.42, 34.47], [-3.24, 7.03, 33.5], [-1.26, 5.75, 32.53], [-1.79, 8.05, 31.53], [0.24, 6.76, 30.49], [-2.28, 6.35, 29.58], [1.66, 7.8, 28.46], [-0.8, 7.24, 27.79], [-6.35, 8.99, 38.21], [-4.3, 7.7, 37.36], [0.92, 18.08, 36.45], [2.91, 16.79, 35.49], [-5.25, 8.32, 34.47], [-0.06, 18.71, 33.5], [1.92, 17.42, 32.53], [-6.24, 8.95, 31.57], [-4.24, 7.66, 30.51], [0.91, 18.03, 29.6], [-2.81, 8.67, 28.63], [-5.39, 8.13, 27.65], [0.64, 4.49, 38.21], [-4.94, 13.99, 37.36], [0.28, 2.8, 36.45], [-5.35, 12.3, 35.49], [1.74, 3.82, 34.47], [-0.7, 3.44, 33.5], [1.29, 2.16, 32.55], [0.75, 4.47, 31.56], [-4.87, 13.97, 30.55], [0.32, 2.79, 29.61], [-3.39, 14.95, 28.66], [1.8, 3.76, 27.74], [-3.8, 5.39, 38.21], [-1.76, 4.11, 37.36], [3.46, 14.48, 36.45], [5.45, 13.2, 35.49], [-2.7, 4.72, 34.47], [2.48, 15.12, 33.5], [4.47, 13.84, 32.55], [-3.7, 5.36, 31.57], [-1.69, 4.07, 30.55], [3.49, 14.46, 29.58], [-0.23, 5.05, 28.65], [-2.64, 4.68, 27.71], [-0.63, 17.07, 38.21], [1.42, 15.79, 37.36], [-0.99, 15.38, 36.45], [1.0, 14.1, 35.49], [0.47, 16.4, 34.47], [-1.97, 16.02, 33.5], [0.01, 14.74, 32.55], [-0.53, 17.03, 31.56], [1.49, 15.75, 30.55], [-0.97, 15.37, 29.58], [2.94, 16.73, 28.68], [0.57, 16.34, 27.72], [-1.26, 1.8, 38.21], [-6.84, 11.3, 37.36], [6.0, 10.89, 36.45], [0.36, 20.39, 35.49], [-0.16, 1.13, 34.47], [5.02, 11.52, 33.5], [7.0, 10.23, 32.53], [-1.15, 1.77, 31.59], [-6.74, 11.29, 30.6], [6.07, 10.92, 29.67], [-5.29, 12.28, 28.71], [-0.06, 1.11, 27.84], [1.91, 13.48, 38.21], [3.96, 12.2, 37.36], [1.55, 11.79, 36.45], [3.54, 10.5, 35.49], [3.02, 12.81, 34.47], [0.58, 12.42, 33.5], [2.56, 11.13, 32.54], [2.02, 13.46, 31.59], [4.07, 12.19, 30.59], [1.65, 11.86, 29.69], [5.52, 13.18, 28.69], [3.14, 12.79, 27.76], [4.46, 9.89, 38.21], [-1.12, 19.38, 37.36], [4.09, 8.19, 36.45], [-1.54, 17.69, 35.49], [5.56, 9.22, 34.47], [3.12, 8.83, 33.5], [5.09, 7.54, 32.53], [4.56, 9.84, 31.57], [-1.08, 19.31, 30.55], [4.09, 8.14, 29.53], [0.39, 20.38, 28.77], [5.71, 9.2, 27.87]], "relaxed_positions_A": [[-1.7, 18.92, 6.6], [1.7, 8.14, 6.59], [3.81, 9.62, 6.82], [-0.0, 9.26, 6.92], [-6.13, 10.79, 7.15], [-1.49, 10.79, 7.15], [1.93, 6.74, 8.6], [-1.93, 17.53, 8.59], [-5.82, 11.99, 8.76], [-1.81, 11.98, 8.76], [3.81, 8.34, 8.63], [0.0, 5.55, 8.75], [0.0, 2.13, 8.69], [-3.81, 11.46, 8.47], [0.0, 8.57, 8.75], [-3.81, 16.01, 8.68], [-6.03, 10.75, 10.28], [-5.37, 13.49, 10.14], [-2.26, 13.5, 10.13], [-1.6, 10.75, 10.29], [-0.0, 4.05, 10.44], [3.81, 9.31, 10.67], [-0.0, 9.36, 10.67], [-3.81, 14.9, 10.45], [-1.6, 18.89, 10.92], [-2.24, 16.17, 10.95], [2.24, 5.39, 10.95], [1.6, 8.11, 10.93], [-1.91, 12.13, 12.48], [-5.72, 12.13, 12.48], [-1.91, 17.52, 12.48], [1.91, 6.74, 12.48], [0.0, 2.7, 12.48], [-3.81, 10.78, 12.48], [3.81, 7.63, 12.48], [0.0, 5.85, 12.48], [-3.81, 13.94, 12.48], [0.0, 10.32, 12.48], [-2.23, 16.18, 14.06], [-1.58, 18.87, 14.06], [1.58, 8.09, 14.06], [2.23, 5.39, 14.06], [3.81, 9.44, 14.39], [0.0, 4.04, 14.39], [-3.81, 14.83, 14.39], [0.0, 9.44, 14.39], [-5.39, 13.48, 14.72], [-6.05, 10.78, 14.72], [-1.58, 10.78, 14.72], [-2.23, 13.48, 14.72], [1.91, 6.74, 16.3], [-1.91, 17.52, 16.3], [-5.72, 12.13, 16.3], [-1.91, 12.13, 16.3], [3.81, 8.09, 16.3], [0.0, 5.39, 16.3], [0.0, 2.23, 16.3], [-3.81, 11.25, 16.3], [0.0, 8.55, 16.3], [-3.81, 15.71, 16.3], [-6.05, 10.78, 17.88], [-5.39, 13.48, 17.88], [-2.23, 13.48, 17.88], [-1.58, 10.78, 17.88], [0.0, 4.04, 18.2], [3.81, 9.44, 18.2], [0.0, 9.44, 18.2], [-3.81, 14.83, 18.2], [-1.58, 18.87, 18.53], [-2.23, 16.18, 18.53], [2.23, 5.39, 18.53], [1.58, 8.09, 18.53], [-1.91, 12.13, 20.11], [-5.72, 12.13, 20.11], [-1.91, 17.52, 20.11], [1.91, 6.74, 20.11], [0.0, 2.7, 20.11], [-3.81, 10.78, 20.11], [3.81, 7.63, 20.11], [0.0, 5.85, 20.11], [-3.81, 13.94, 20.11], [0.0, 10.32, 20.11], [-2.24, 16.22, 21.7], [-1.56, 18.91, 21.65], [1.58, 8.12, 21.67], [2.26, 5.42, 21.66], [3.82, 9.27, 21.92], [0.01, 4.08, 22.08], [-3.8, 14.9, 22.11], [-0.0, 9.38, 22.0], [-5.43, 13.54, 22.33], [-5.99, 10.78, 22.33], [-1.64, 10.79, 22.28], [-2.2, 13.52, 22.34], [1.94, 6.65, 24.06], [-1.95, 17.41, 24.08], [-5.8, 12.14, 23.77], [-1.81, 12.09, 23.79], [3.85, 8.2, 23.94], [0.0, 5.48, 23.85], [-0.01, 2.21, 23.93], [-3.81, 11.85, 24.21], [-0.05, 8.45, 23.91], [-3.8, 15.9, 23.92], [-6.1, 10.7, 25.2], [-1.55, 10.53, 25.1], [3.62, 9.74, 25.71], [0.09, 20.24, 25.76], [5.72, 8.26, 26.49], [1.7, 8.07, 26.05], [-1.7, 8.13, 6.6], [1.7, 18.92, 6.59], [-3.82, 9.62, 6.82], [-0.0, 20.04, 6.92], [1.49, 10.79, 7.15], [6.13, 10.79, 7.15], [1.93, 17.53, 8.6], [-1.93, 6.74, 8.59], [1.81, 11.99, 8.76], [5.82, 11.98, 8.76], [-3.82, 8.34, 8.63], [0.0, 16.33, 8.75], [0.0, 12.92, 8.69], [3.81, 11.46, 8.47], [0.0, 19.35, 8.75], [3.81, 16.01, 8.68], [1.6, 10.75, 10.28], [2.25, 13.49, 10.14], [5.37, 13.5, 10.13], [6.03, 10.75, 10.29], [-0.0, 14.84, 10.44], [-3.81, 9.31, 10.67], [-0.0, 20.14, 10.67], [3.81, 14.9, 10.45], [-1.6, 8.11, 10.92], [-2.24, 5.39, 10.95], [2.24, 16.17, 10.95], [1.6, 18.89, 10.93], [5.72, 12.13, 12.48], [1.91, 12.13, 12.48], [-1.91, 6.74, 12.48], [1.91, 17.52, 12.48], [0.0, 13.48, 12.48], [3.81, 10.78, 12.48], [-3.81, 7.63, 12.48], [0.0, 16.64, 12.48], [3.81, 13.94, 12.48], [0.0, 21.11, 12.48], [-2.23, 5.39, 14.06], [-1.58, 8.09, 14.06], [1.58, 18.87, 14.06], [2.23, 16.18, 14.06], [-3.81, 9.44, 14.39], [0.0, 14.83, 14.39], [3.81, 14.83, 14.39], [0.0, 20.22, 14.39], [2.23, 13.48, 14.72], [1.58, 10.78, 14.72], [6.05, 10.78, 14.72], [5.39, 13.48, 14.72], [1.91, 17.52, 16.3], [-1.91, 6.74, 16.3], [1.91, 12.13, 16.3], [5.72, 12.13, 16.3], [-3.81, 8.09, 16.3], [0.0, 16.18, 16.3], [0.0, 13.02, 16.3], [3.81, 11.25, 16.3], [0.0, 19.33, 16.3], [3.81, 15.71, 16.3], [1.58, 10.78, 17.88], [2.23, 13.48, 17.88], [5.39, 13.48, 17.88], [6.05, 10.78, 17.88], [0.0, 14.83, 18.2], [-3.81, 9.44, 18.2], [0.0, 20.22, 18.2], [3.81, 14.83, 18.2], [-1.58, 8.09, 18.53], [-2.23, 5.39, 18.53], [2.23, 16.18, 18.53], [1.58, 18.87, 18.53], [5.72, 12.13, 20.11], [1.91, 12.13, 20.11], [-1.91, 6.74, 20.11], [1.91, 17.52, 20.11], [0.0, 13.48, 20.11], [3.81, 10.78, 20.11], [-3.81, 7.63, 20.11], [0.0, 16.64, 20.11], [3.81, 13.94, 20.11], [0.0, 21.11, 20.11], [-2.24, 5.42, 21.7], [-1.57, 8.11, 21.65], [1.58, 18.89, 21.7], [2.26, 16.2, 21.66], [-3.79, 9.28, 21.89], [-0.02, 14.87, 22.09], [3.82, 14.87, 22.1], [-0.01, 20.16, 22.03], [2.2, 13.53, 22.33], [1.62, 10.79, 22.32], [6.0, 10.77, 22.34], [5.41, 13.5, 22.37], [1.95, 17.43, 23.96], [-1.95, 6.58, 23.95], [1.82, 12.13, 23.78], [5.8, 12.07, 23.83], [-3.73, 8.19, 23.9], [-0.01, 16.3, 23.86], [-0.01, 13.0, 23.94], [3.8, 11.72, 24.21], [-0.04, 19.24, 23.98], [3.8, 15.89, 23.89], [1.45, 10.69, 25.19], [6.17, 10.66, 25.25], [-3.82, 9.82, 25.58], [0.04, 9.34, 25.72], [-1.58, 8.07, 26.6], [-5.7, 8.13, 26.01], [-2.56, 14.42, 38.29], [-0.52, 13.14, 37.45], [-2.92, 12.73, 36.53], [-0.94, 11.45, 35.58], [-1.46, 13.76, 34.55], [-3.9, 13.37, 33.59], [-1.92, 12.08, 32.62], [-2.44, 14.4, 31.66], [-0.42, 13.12, 30.64], [-2.86, 12.76, 29.76], [1.05, 14.1, 28.77], [-1.32, 13.71, 27.85], [-0.02, 10.83, 38.29], [2.02, 9.55, 37.45], [-0.38, 9.14, 36.53], [1.61, 7.85, 35.58], [1.08, 10.16, 34.55], [-1.36, 9.77, 33.59], [0.62, 8.48, 32.6], [0.1, 10.79, 31.66], [2.1, 9.48, 30.6], [-0.38, 9.1, 29.62], [3.63, 10.54, 28.8], [1.27, 10.31, 28.07], [-4.47, 11.73, 38.29], [-2.42, 10.44, 37.45], [-4.83, 10.04, 36.53], [-2.84, 8.75, 35.58], [-3.37, 11.06, 34.55], [-5.81, 10.67, 33.59], [-3.83, 9.38, 32.6], [-4.34, 11.69, 31.66], [-2.34, 10.4, 30.62], [-4.81, 9.98, 29.61], [-0.82, 11.44, 28.79], [-3.18, 11.17, 28.04], [2.52, 7.24, 38.29], [-3.06, 16.73, 37.45], [2.16, 5.54, 36.53], [-3.48, 15.04, 35.58], [3.62, 6.57, 34.55], [1.18, 6.18, 33.59], [3.16, 4.9, 32.61], [2.63, 7.2, 31.59], [-2.96, 16.7, 30.59], [2.13, 5.51, 29.64], [-1.48, 17.71, 28.7], [3.69, 6.38, 27.94], [-1.93, 8.13, 38.29], [0.12, 6.85, 37.45], [-2.29, 6.44, 36.53], [-0.3, 5.16, 35.58], [-0.83, 7.46, 34.55], [-3.27, 7.08, 33.59], [-1.29, 5.8, 32.61], [-1.81, 8.1, 31.61], [0.2, 6.82, 30.58], [-2.3, 6.41, 29.64], [1.66, 7.85, 28.56], [-0.79, 7.3, 27.88], [-6.38, 9.03, 38.29], [-4.33, 7.75, 37.45], [0.89, 18.13, 36.53], [2.88, 16.84, 35.58], [-5.27, 8.36, 34.55], [-0.09, 18.76, 33.59], [1.9, 17.47, 32.62], [-6.25, 8.99, 31.66], [-4.25, 7.71, 30.59], [0.91, 18.1, 29.69], [-2.79, 8.72, 28.7], [-5.41, 8.13, 27.69], [0.61, 4.54, 38.29], [-4.97, 14.04, 37.45], [0.25, 2.85, 36.53], [-5.38, 12.35, 35.58], [1.72, 3.87, 34.55], [-0.72, 3.48, 33.59], [1.26, 2.2, 32.62], [0.73, 4.51, 31.63], [-4.88, 14.01, 30.63], [0.3, 2.83, 29.69], [-3.39, 14.98, 28.73], [1.82, 3.79, 27.81], [-3.83, 5.44, 38.29], [-1.79, 4.15, 37.45], [3.43, 14.53, 36.53], [5.42, 13.24, 35.58], [-2.73, 4.77, 34.55], [2.45, 15.16, 33.59], [4.44, 13.89, 32.62], [-3.72, 5.4, 31.65], [-1.71, 4.12, 30.61], [3.47, 14.5, 29.66], [-0.25, 5.08, 28.72], [-2.65, 4.71, 27.81], [-0.66, 17.12, 38.29], [1.39, 15.84, 37.45], [-1.02, 15.43, 36.53], [0.97, 14.14, 35.58], [0.45, 16.45, 34.55], [-1.99, 16.06, 33.59], [-0.01, 14.78, 32.62], [-0.55, 17.08, 31.65], [1.47, 15.79, 30.62], [-0.98, 15.42, 29.66], [2.93, 16.77, 28.76], [0.57, 16.37, 27.86], [-1.29, 1.84, 38.29], [-6.87, 11.34, 37.45], [5.97, 10.94, 36.53], [0.34, 20.43, 35.58], [-0.19, 1.17, 34.55], [4.99, 11.57, 33.59], [6.98, 10.28, 32.61], [-1.17, 1.82, 31.67], [-6.76, 11.31, 30.66], [6.04, 10.95, 29.74], [-5.28, 12.31, 28.79], [-0.04, 1.14, 27.92], [1.89, 13.53, 38.29], [3.93, 12.24, 37.45], [1.52, 11.83, 36.53], [3.51, 10.55, 35.58], [2.99, 12.86, 34.55], [0.55, 12.47, 33.59], [2.53, 11.17, 32.62], [2.01, 13.5, 31.67], [4.04, 12.22, 30.65], [1.61, 11.89, 29.77], [5.5, 13.21, 28.77], [3.11, 12.82, 27.85], [4.43, 9.93, 38.29], [-1.15, 19.43, 37.45], [4.07, 8.24, 36.53], [-1.57, 17.74, 35.58], [5.53, 9.26, 34.55], [3.09, 8.87, 33.59], [5.07, 7.58, 32.61], [4.54, 9.88, 31.66], [-1.07, 19.37, 30.64], [4.12, 8.23, 29.64], [0.39, 20.41, 28.82], [5.73, 9.26, 27.9]], "largest_force_eV_per_A": 0.119}, "notes_on_the_results": {"warnings": ["La₂Zr₂O₇'s bare levels, and so the dipole, are those of its partly filled plane, and may be far from a real surface's. So may the line-up, where the crystals hardly bond."]}, "run_times": ["structure search with the learned potential PET-MAD and D3 (364 atoms): 1,208 s on 16 vCPUs (AMD EPYC).", "r²SCAN+rVV10 potentials and edges of a bulk crystal in our DFT code (22 atoms): 9 s on 16 vCPUs (AMD EPYC).", "HSE06 band edges of a bulk crystal in our DFT code (22 atoms): 13 s on 60 vCPUs (AMD EPYC).", "r²SCAN+rVV10 relaxation of a slab in our DFT code, 3 runs (144 to 364 atoms): 168 to 3,693 s each on 16 vCPUs (Intel Xeon).", "r²SCAN+rVV10 single point of a slab in our DFT code, 3 runs (144 to 364 atoms): 104 to 527 s each on 16 vCPUs (Intel Xeon)."]}